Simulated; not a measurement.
{"formula": "EuThPd2", "space_group": "P2_1/m", "property": "magnetic ground state among collinear orders", "method": {"name": "r²SCAN", "program": "dft", "known_error": "On compounds whose moments are Eu's in our tests, it told rightly whether a magnet has a net moment or is an antiferromagnet in 40 of 65, gave a net moment to 25 of the 51 antiferromagnets, and gave moments to all 6 that have no magnetic order. Its competing phases and elements may have used any of our builds. Put on one zero, their energies agreed within 0.13 meV per atom in nine of ten, but about one magnetic run in fifty ended in another state."}, "notes": ["The moments are spins alone, and a site's is that within a sphere whose radius is about 0.4 of its atom's shortest bond.", "The values with spin–orbit coupling rest on a further run, with no atom moved and the spins started along c. All the others leave it out.", "r²SCAN puts Eu's filled 4f levels too high, which narrows the gap of a compound of divalent Eu or closes it, and its volume can be 5% too small.", "r²SCAN can choose the wrong magnetic order in a metal."], "caution": "Some of these results are doubtful; see the notes after them.", "values": {"magnetic_order": "antiferromagnetic", "kind_of_order_is_decided_in_this_method": false, "net_moment_μB_per_formula_unit": 0.0, "site_moments_μB": {"Eu": [6.83, -6.83]}, "with_spin_orbit": {"sizes_of_spin_moments_μB": {"Eu": 6.79}}, "without_it_on_the_same_k_points": {"sizes_of_spin_moments_μB": {"Eu": 6.83}}, "list_of_orders": [{"order": "the ground state's order (spins opposed in none of the Eu–Eu pairs at 3.73 Å, none at 3.95 Å and all at 6.90 Å)", "energy_meV_per_magnetic_atom": -1.0}, {"order": "parallel spins", "energy_meV_per_magnetic_atom": 0}, {"order": "spins opposed in all of the Eu–Eu pairs at 3.73 Å, none at 3.95 Å and all at 6.90 Å", "energy_meV_per_magnetic_atom": 4.0}, {"order": "spins opposed in half of the Eu–Eu pairs at 3.73 Å, half at 3.95 Å and half at 6.90 Å", "energy_meV_per_magnetic_atom": 4.2}]}, "structure": {"cell": {"a": 5.844, "b": 4.607, "c": 7.903, "beta": 109.77}, "sites": [["Eu", "2e", 0.2331, 0.25, 0.4362], ["Th", "2e", 0.2213, 0.25, 0.9278], ["Pd", "2e", 0.6555, 0.25, 0.2617], ["Pd", "2e", 0.6875, 0.25, 0.821]], "relaxed_in": "r²SCAN", "starting_structure": "a guess, made by putting other elements into another crystal's structure, and relaxing or resizing it with learned potentials"}, "ground_state": {"method": "r²SCAN", "program": "dft", "energy_above_hull_meV_per_atom": 0}, "notes_on_the_results": {"notes": ["By their coarse meshes of k-points, the list's energies can be several meV off.", "The magnetic order is undecided, since the lowest states are too close to rank with confidence. One of them has a net moment of 7.2 μB per formula unit, and the values are for another. Spins are parallel out to 5.84 Å, and opposed in all of the Eu–Eu pairs at 6.90 Å and in none at 7.44 Å. The spins form (001) layers 0.9 to 6.5 Å apart, two up and two down.", "This is the lowest state found from ten collinear starts. The list's distances and energies, per Eu, are from rougher runs with fewer k-points, on the structure relaxed from parallel spins. With the full k-points, and relaxed only where that promised a gain, this state lies 1.6 meV per Eu below parallel spins. Relaxing this order promised next to no gain, so its structure is the one to which the parallel start relaxed. The list leaves out further states, from +5.0 up.", "Spin–orbit coupling takes the ground state's density of states at the Fermi level from 0.77 to 0.95 per eV per atom. So large a change may come from a sharp peak, and is then unreliable."]}}